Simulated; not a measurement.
{"material": "Fd-3m MgAl₂O₄(110) on Fm-3m K₂Te(110)", "family": "junctions of semiconductors and insulators", "design": {"substrate": "K2Te", "film": "MgAl2O4", "fit": 1}, "method": "One abrupt interface between two stoichiometric slabs in vacuum, at 0 K, with the film strained to the substrate. Indices are on the axes of each space group's standard setting. Each crystal was relaxed beforehand in r²SCAN+rVV10 in VASP. The learned potential PET-MAD ranked its faces and endings, and with D3 chose the arrangement, and but for magnetic metals and some other magnets set the film's thinning and inner displacements and each slab's far face, which DFT holds as they are. r²SCAN+rVV10 in our DFT code (PAW, 480 eV, dipole correction) relaxed up to 6 Å on each side of the interface, and the same atoms of each slab alone, for up to three pairs of endings. The values are those of the pair with the highest work of separation less the cost of its two cuts, which is the potential's less what the bare slabs gain in DFT. Band edges are those of the unstrained bulk crystals in HSE06, plus any spin–orbit shift from r²SCAN in VASP, lined up by the atoms' potentials in each slab's middle, and followed to the interface along any field there.", "check_against_measurements": {"summary": "The valence offsets were compared with published measurements on 103 pairs, whatever face was measured, and the conduction offsets on 40, many of them derived from measured gaps. They were 0.91 and 0.93 eV off (root mean square). Half of the valence offsets were within 0.38 eV, but 19 missed by over 1 eV, and the worst by 3.9 eV. Sorted afterwards, those with a face that is said to be made neutral by a partly filled plane, or with a warning of a field, did no better than predicting no change, and those with a gap of over 6 eV were about 1.2 eV off. The work and the dipole are unchecked. About a fifth of the library was added after this comparison: most of its magnets, ordered alloys and semimetals, every crystal of over 24 atoms, and those with Pr, Nd or a noble gas.", "properties": {"valence offset": {"bar": "missed, with a mean error in a change of 0.92 eV, against a bar of 0.35 and 1.76 for predicting no change", "least_change_taken_as_resolved": "0.95 eV"}, "conduction offset": {"bar": "missed, with a mean error in a change of 0.70 eV, against a bar of 0.35 and 1.42 for predicting no change", "least_change_taken_as_resolved": "0.95 eV"}}}, "known_limit": "Our DFT code often warns that a k-mesh, which is shifted off Γ, lacks the crystal's symmetry. For 107 bulk crystals with that warning, the HSE06 gaps were within 0.1 eV of VASP's. Its effect on the slabs is untested.", "warnings": ["Nothing tests how far the two crystals would react in time, or whether this interface could be grown. Other faces, endings or oxygen contents can give very different values."], "caution": "Some of these results are doubtful; see the notes after them.", "substrate": {"formula": "K2Te", "space_group": "Fm-3m", "lattice_lengths_A": [8.131, 8.131, 8.131], "face": "(110)", "cells_in_the_ending": 1, "outer_planes_before_relaxing": "K₂Te, K₂Te at 2.9 Å", "on_the_relaxed_bare_face": "each element's outermost atom lies at a depth of 0.0 Å for K and 0.1 Å for Te", "hse06_gap_eV": 2.78, "r2scan_rvv10_gap_without_spin_orbit_coupling_eV": 2.53, "spin_orbit_coupling_included": true, "bare_ionisation_energy_eV": 4.56, "bare_electron_affinity_eV": 1.78}, "film": {"formula": "MgAl2O4", "space_group": "Fd-3m", "lattice_lengths_A": [8.062, 8.062, 8.062], "face": "(110)", "cells_in_the_ending": 1, "outer_planes_before_relaxing": "AlO, O at 0.3 Å, Mg₂Al₂O₄ at 1.6 Å, Al₂O₂ at 2.9 Å (the cut goes through a plane of Al₂O₂, and leaves it partly filled, with AlO)", "on_the_relaxed_bare_face": "each element's outermost atom lies at a depth of 0.0 Å for O, 0.3 Å for Al and 1.2 Å for Mg", "note": "The lattice lengths are the unstrained crystal's, and the bare levels the strained film's.", "hse06_gap_eV": 7.27, "r2scan_rvv10_gap_without_spin_orbit_coupling_eV": 6.22, "spin_orbit_coupling_included": false, "bare_ionisation_energy_eV": 8.01, "bare_electron_affinity_eV": 0.74}, "fit": "1 cell of MgAl₂O₄(110) on 1 of K₂Te(110), with [1-10] along [1-10], in 46.8 Å² and 119 atoms; the film is strained by +0.9% and +0.9% in the plane and −0.4% along its normal", "values": {"valence_offset_eV": -2.01, "conduction_offset_eV": 2.47, "work_of_separation_J_per_m2": 0.77, "shortest_distance_across_A": 2.52, "interface_dipole_eV": 1.43, "alignment": "straddling (type I), with the lower conduction edge in K₂Te and the higher valence edge in K₂Te"}, "standard_errors": {}, "definitions": {"valence_offset_eV": "The film's valence edge less the substrate's.", "conduction_offset_eV": "The film's conduction edge less the substrate's.", "work_of_separation_J_per_m2": "The energy to part the interface into two relaxed slabs, with the film still strained.", "shortest_distance_across_A": "The shortest distance between an atom of the substrate and one of the film.", "interface_dipole_eV": "How far joining raises the film's levels against the substrate's, from where a common vacuum level puts them."}, "search": ["the learned potential PET-MAD, with D3's dispersion, relaxed 32 placings, and has a work of separation of 0.81 J/m² for this one", "K₂Te ends, before relaxing and in one cell of its face, in K₂Te, K₂Te at 2.9 Å", "MgAl₂O₄ ends, before relaxing and in one cell of its face, in AlO, O at 0.3 Å, Mg₂Al₂O₄ at 1.6 Å, Al₂O₂ at 2.9 Å (the cut goes through a plane of Al₂O₂, and leaves it partly filled, with AlO)"], "other_endings": [], "bonding": "shortest distance across 2.52 Å (O–K, the film's atom first); contacts within 1.17 times their covalent radii and 0.7 Å of both atoms' shortest: O–K 6.4 per nm² at 2.52–2.82 Å, Al–Te 2.1 per nm² at 2.82 Å, Al–K 2.1 per nm² at 3.19 Å", "structure": {"cell_A": [[5.75, 0.0, 0.0], [0.0, 8.131, 0.0], [0.0, 0.0, 53.76]], "symbols": "K K Te K K Te K K Te K K Te K K Te K K Te K K Te O Al O Mg Mg Al Al O O O O O O Al Al O O Mg Mg Al Al O O O O O O Al Al O O Mg Mg Al Al O O O O O O Al Al O O Mg Mg Al Al O O O O O O Al Al O O Mg Mg Al Al O O O O O O Al Al O O Mg Mg Al Al O O O O O O Al Al O O Mg Mg Al Al O O O O O Al O", "substrate_atoms": 21, "positions_from_the_learned_potential_A": [[2.87, 1.87, 7.4], [2.87, 6.26, 7.39], [5.74, 8.13, 7.46], [5.75, 6.09, 10.23], [5.75, 2.04, 10.23], [2.87, 4.07, 10.13], [2.87, 2.03, 13.06], [2.87, 6.1, 13.06], [0.0, 0.0, 13.06], [0.0, 6.1, 15.93], [0.0, 2.03, 15.93], [2.87, 4.07, 15.93], [2.87, 2.03, 18.81], [2.87, 6.1, 18.81], [0.0, 0.0, 18.81], [0.06, 6.03, 21.56], [5.73, 2.02, 21.74], [2.89, 4.05, 21.65], [2.32, 3.16, 25.05], [3.11, 6.58, 23.91], [0.28, 0.02, 24.52], [4.3, 6.63, 46.37], [4.22, 0.11, 45.89], [4.21, 1.93, 45.96], [4.22, 5.2, 45.04], [1.31, 7.23, 44.74], [2.9, 2.23, 44.63], [5.51, 2.23, 44.61], [5.56, 0.29, 44.68], [5.7, 3.99, 44.69], [2.84, 0.27, 44.72], [2.71, 3.99, 44.7], [4.19, 1.95, 43.35], [1.33, 2.2, 43.63], [1.33, 4.19, 43.49], [4.2, 0.05, 43.24], [4.2, 6.3, 43.24], [1.33, 6.07, 43.24], [1.33, 1.1, 41.96], [4.2, 3.22, 41.89], [5.64, 6.15, 41.95], [2.76, 6.15, 41.95], [2.59, 4.27, 41.94], [2.9, 8.08, 41.91], [0.06, 4.26, 41.93], [5.5, 8.08, 41.91], [1.33, 6.06, 40.67], [4.2, 6.29, 40.67], [4.2, 0.08, 40.52], [1.33, 4.14, 40.52], [1.33, 2.22, 40.38], [4.2, 1.99, 40.38], [4.2, 5.15, 39.1], [1.32, 7.2, 39.1], [2.76, 2.11, 39.1], [5.64, 2.11, 39.1], [5.48, 0.19, 39.1], [0.04, 4.02, 39.1], [2.92, 0.19, 39.11], [2.61, 4.02, 39.1], [4.2, 1.99, 37.83], [1.33, 2.22, 37.83], [1.33, 4.14, 37.69], [4.2, 0.08, 37.69], [4.2, 6.29, 37.54], [1.33, 6.06, 37.54], [1.33, 1.08, 36.27], [4.2, 3.14, 36.27], [5.64, 6.17, 36.27], [2.76, 6.17, 36.27], [2.61, 4.26, 36.27], [2.92, 8.09, 36.26], [0.04, 4.26, 36.27], [5.49, 8.09, 36.27], [1.33, 6.06, 34.99], [4.2, 6.29, 34.99], [4.2, 0.08, 34.85], [1.33, 4.14, 34.85], [1.33, 2.22, 34.7], [4.2, 1.99, 34.7], [4.2, 5.15, 33.43], [1.32, 7.2, 33.43], [2.76, 2.11, 33.43], [5.64, 2.11, 33.43], [5.48, 0.19, 33.43], [0.04, 4.02, 33.43], [2.92, 0.19, 33.43], [2.61, 4.02, 33.43], [4.2, 1.99, 32.16], [1.33, 2.22, 32.16], [1.33, 4.14, 32.01], [4.2, 0.08, 32.01], [4.2, 6.29, 31.86], [1.33, 6.06, 31.86], [1.32, 1.08, 30.57], [4.2, 3.25, 30.69], [5.65, 6.17, 30.58], [2.75, 6.16, 30.58], [2.58, 4.27, 30.57], [2.91, 8.08, 30.64], [0.06, 4.29, 30.57], [5.5, 8.08, 30.63], [1.33, 6.1, 29.23], [4.2, 6.3, 29.33], [4.21, 0.05, 29.29], [1.27, 4.21, 29.03], [1.26, 2.22, 28.93], [4.23, 1.99, 29.24], [4.09, 5.2, 27.67], [1.51, 7.19, 27.55], [2.87, 2.19, 28.05], [5.46, 2.21, 27.92], [5.51, 0.19, 27.84], [5.65, 4.0, 27.77], [2.86, 0.36, 27.97], [2.62, 3.94, 27.79], [4.11, 1.96, 26.61], [4.18, 0.08, 26.6], [3.41, 6.6, 26.42]], "relaxed_positions_A": [[2.87, 1.87, 7.4], [2.87, 6.26, 7.39], [5.74, 8.13, 7.46], [5.75, 6.09, 10.23], [5.75, 2.04, 10.23], [2.87, 4.07, 10.13], [2.87, 2.03, 13.06], [2.87, 6.1, 13.06], [0.0, 0.0, 13.06], [0.0, 6.1, 15.93], [0.0, 2.03, 15.93], [2.87, 4.07, 15.93], [2.87, 2.03, 18.81], [2.87, 6.1, 18.81], [0.0, 0.0, 18.81], [0.07, 6.04, 21.58], [5.73, 2.03, 21.75], [2.89, 4.06, 21.63], [2.32, 3.23, 25.08], [3.13, 6.6, 23.9], [0.3, 0.05, 24.52], [4.3, 6.62, 46.38], [4.22, 0.1, 45.91], [4.21, 1.92, 45.98], [4.21, 5.19, 45.05], [1.3, 7.22, 44.75], [2.9, 2.22, 44.64], [5.5, 2.22, 44.62], [5.55, 0.28, 44.69], [5.7, 3.98, 44.7], [2.84, 0.26, 44.73], [2.71, 3.98, 44.72], [4.19, 1.94, 43.36], [1.33, 2.19, 43.64], [1.33, 4.18, 43.5], [4.2, 0.04, 43.26], [4.2, 6.3, 43.26], [1.32, 6.06, 43.25], [1.32, 1.09, 41.98], [4.2, 3.21, 41.9], [5.63, 6.14, 41.96], [2.76, 6.14, 41.96], [2.58, 4.26, 41.95], [2.9, 8.07, 41.93], [0.06, 4.25, 41.95], [5.49, 8.07, 41.92], [1.32, 6.05, 40.68], [4.2, 6.28, 40.68], [4.2, 0.07, 40.54], [1.32, 4.13, 40.54], [1.32, 2.21, 40.39], [4.2, 1.98, 40.39], [4.2, 5.14, 39.12], [1.32, 7.19, 39.12], [2.76, 2.1, 39.12], [5.63, 2.1, 39.12], [5.48, 0.18, 39.12], [0.04, 4.01, 39.12], [2.91, 0.18, 39.12], [2.61, 4.01, 39.12], [4.2, 1.98, 37.85], [1.32, 2.21, 37.85], [1.32, 4.13, 37.7], [4.2, 0.07, 37.7], [4.2, 6.28, 37.55], [1.32, 6.05, 37.55], [1.32, 1.07, 36.28], [4.2, 3.13, 36.28], [5.63, 6.16, 36.28], [2.76, 6.16, 36.28], [2.6, 4.25, 36.28], [2.91, 8.08, 36.28], [0.04, 4.25, 36.28], [5.48, 8.08, 36.28], [1.32, 6.05, 35.01], [4.2, 6.28, 35.01], [4.2, 0.07, 34.86], [1.32, 4.13, 34.86], [1.32, 2.21, 34.71], [4.2, 1.98, 34.71], [4.2, 5.14, 33.44], [1.32, 7.19, 33.44], [2.76, 2.1, 33.44], [5.63, 2.1, 33.44], [5.48, 0.18, 33.44], [0.04, 4.01, 33.44], [2.91, 0.18, 33.44], [2.61, 4.01, 33.44], [4.2, 1.98, 32.17], [1.32, 2.21, 32.17], [1.32, 4.13, 32.02], [4.2, 0.07, 32.02], [4.2, 6.28, 31.87], [1.32, 6.05, 31.87], [1.32, 1.08, 30.57], [4.2, 3.23, 30.7], [5.64, 6.16, 30.59], [2.75, 6.15, 30.59], [2.57, 4.26, 30.58], [2.91, 8.08, 30.65], [0.06, 4.28, 30.58], [5.49, 8.07, 30.64], [1.32, 6.09, 29.24], [4.19, 6.29, 29.33], [4.21, 0.05, 29.29], [1.27, 4.21, 29.03], [1.26, 2.21, 28.94], [4.23, 1.99, 29.24], [4.09, 5.2, 27.66], [1.5, 7.19, 27.56], [2.87, 2.18, 28.05], [5.46, 2.2, 27.91], [5.5, 0.19, 27.85], [5.65, 3.99, 27.77], [2.86, 0.35, 27.98], [2.62, 3.93, 27.79], [4.1, 1.95, 26.61], [4.16, 0.08, 26.61], [3.42, 6.6, 26.41]], "largest_force_eV_per_A": 0.033}, "notes_on_the_results": {"warnings": ["MgAl₂O₄'s bare levels, and so the dipole, are those of its partly filled plane, and may be far from a real surface's. So may the line-up, where the crystals hardly bond.", "The joined cell has rearranged, moving an atom of K in K₂Te by 1.4 Å, and another search could end elsewhere."]}, "run_times": ["structure search with the learned potential PET-MAD and D3 (119 atoms): 252 s on 16 vCPUs (Intel Xeon).", "r²SCAN+rVV10 potentials and edges of a bulk crystal in our DFT code, 2 runs (3 to 14 atoms): 4 to 7 s each on 16 vCPUs (AMD EPYC).", "HSE06 band edges of a bulk crystal in our DFT code, 2 runs (3 to 14 atoms): 6 to 11 s each on 16 vCPUs (AMD EPYC, Intel Xeon).", "r²SCAN+rVV10 relaxation of a slab in our DFT code, 3 runs (21 to 119 atoms): 13 to 234 s each on 16 vCPUs (AMD EPYC, Intel Xeon).", "r²SCAN+rVV10 single point of a slab in our DFT code, 3 runs (21 to 119 atoms): 12 to 151 s each on 16 vCPUs (AMD EPYC, Intel Xeon)."]}